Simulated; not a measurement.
{"formula": "GaTi5S8", "space_group": "C2/m", "property": "orbital make-up of the electronic states", "method": {"name": "r²SCAN, with Löwdin's projections of the states", "program": "our DFT code", "known_error": "In our tests on 61 crystals, our DFT code and VASP agreed within 0.05 eV on a centre and 1 point on a share nine times in ten, but another choice of orbitals often changes a share by 10 to 60% of itself, and typically moves a centre by 0.1 eV, or by 0.3 for an early metal's d and 0.7 for a metal's p."}, "notes": ["Our DFT code projects the states on free atoms' orbitals, made orthogonal by Löwdin's method, and our own script averages over energy, so counts and shares are approximate.", "A shell's centre is the mean energy of the middle 80% of its filled states, over all its element's atoms, and its marks are the means around their 10% and 90% points. Its count includes its share of the bonds, so a formally empty shell has one too.", "Energies are from the Fermi level, and states are counted down to −17 eV. A shell may have gaps between its marks, so its centre is a mean and needn't be a level. Weight in a distant band can pull a mark far out, and the centre too.", "Densities of states are of both spins, and are converged to about 5%, except beside narrow peaks and in dips. Those at the Fermi level are averaged over about 0.1 eV, so beside a steep edge they take in its tail.", "The rest of the states lies in shells that aren't named, such as most elements' outer s, or in no orbital, as between the atoms. Most metals' empty p shells aren't projected on, so their neighbours' counts and shares take in part of that weight.", "The remaining notes are on the crystal's structure and ground state.", "Without a U, r²SCAN can turn an insulating sulfide or selenide with moments into a metal, as r²SCAN did GaV₄S₈ in our tests, though most such metals had no gap in HSE06 either.", "r²SCAN can give a metal moments that are too large, or that the real one lacks, and can choose the wrong order."], "caution": "The crystal's structure or ground state is in some doubt; see the notes after the results.", "structure": {"cell": {"a": 17.687, "b": 3.427, "c": 8.873, "beta": 104.71}, "sites": [["Ga", "2a", 0, 0, 0], ["Ti", "2d", 0, 0.5, 0.5], ["Ti", "4i", 0.1617, 0, 0.4888], ["Ti", "4i", 0.2071, 0, 0.8513], ["S", "4i", 0.0761, 0, 0.6636], ["S", "4i", 0.2588, 0, 0.3326], ["S", "4i", 0.3394, 0, 0.0037], ["S", "4i", 0.4138, 0, 0.6767]], "relaxed_in": "r²SCAN", "starting_structure": "a guess, made by putting other elements into another crystal's structure, and relaxing or resizing it with learned potentials"}, "values": {"filled_shells": {"Ga 4s": {"electrons_per_atom": 1.9, "centre_eV": -5.1, "lower_mark_eV": -7.0, "upper_mark_eV": -2.9}, "Ga 4p": {"electrons_per_atom": 0.9, "centre_eV": null, "lower_mark_eV": null, "upper_mark_eV": -1.0}, "Ti 3d": {"electrons_per_atom": 2.8, "centre_eV": -3.09, "lower_mark_eV": null, "upper_mark_eV": -0.2}, "S 3p": {"electrons_per_atom": 4.6, "centre_eV": -4.1, "lower_mark_eV": -6.0, "upper_mark_eV": -2.4}}, "states_at_the_fermi_level_per_eV_per_atom": 0.42, "mean_states_per_eV_per_atom_in_ranges_from_the_fermi_level": {"−1.5 to 0 eV": 0.25, "−0.3 to 0 eV": 0.55, "0 to 0.3 eV": 0.52, "0 to 1.5 eV": 0.85}, "shares_at_the_fermi_level_percent": {"Ti 3d": 83, "S 3p": 10, "Ga 4p": 3, "the rest": 4}, "states_at_the_fermi_level_per_eV_per_atom_of_its_element": {"Ga 4s": 0.016, "Ga 4p": 0.18, "Ti 3d": 0.98, "S 3p": 0.074}}, "ground_state": {"method": "r²SCAN", "program": "our DFT code", "energy_above_hull_meV_per_atom": 78, "magnetic_order": "antiferromagnetic"}, "notes_on_the_results": {"notes": ["Part of Ga 4p lies far down, among the s bands, which pull its lower mark down to −13.7 eV, and can pull its centre too, which comes out at −5.58 eV, so neither is given as a value.", "Part of Ti 3d lies far down, among the s bands, which pull its lower mark down to −8.1 eV, so that isn't given as a value.", "Within 1.5 eV of the Fermi level the density of states, per eV and atom and averaged over about 0.1 eV, is highest (1.24) at +1.35 eV. Unaveraged, it is under 0.002, as in a gap or a very light band, from about −1.17 to −0.97 eV.", "The remaining notes are on the crystal's structure and ground state.", "Another structure of this formula, one built by analogy with a form of InTi₅S₈, in space group Cm, lies 7 meV per atom below the crystal."]}, "run_times": {"this_property": ["Our DFT code, r²SCAN single point with density of states (28 atoms, 11×11×11 k-mesh, 20×20×20 k-mesh for the density of states, spin-polarised): 32 min on 32 vCPUs (Intel Xeon)."]}}